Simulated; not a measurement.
{"formula": "Y2Pd5Cu", "space_group": "Pbam", "property": "Bader charges", "method": {"name": "r²SCAN, with Bader's analysis of the density", "program": "our DFT code", "known_error": "In our tests on over 100 crystals, our DFT code's and VASP's mean charges of an element differed by 0.01 e in the median, and by about 0.3 e at most, in perchlorates, where our DFT code's match a calculation with all the electrons."}, "notes": ["A Bader charge is not an oxidation state: in a salt it's usually smaller, and in an alloy it also counts how the atoms share the space.", "Our own script averages the atoms' charges, and gives any maximum of the density on a bond between two like atoms of a non-metal or metalloid to those atoms.", "Electrons between the atoms, as in an electride, count as an atom's unless the density has a maximum there."], "values": {"mean_charges_e": {"Y": 1.71, "Pd": -0.66, "Cu": -0.14}, "mean_basin_volumes_Å3": {"Y": 13.2, "Pd": 18.8, "Cu": 14.3}}, "structure": {"cell": {"a": 5.731, "b": 11.427, "c": 4.114}, "sites": [["Y", "4g", 0.231, 0.1292, 0], ["Pd", "2b", 0, 0, 0.5], ["Pd", "4g", 0.2279, 0.3822, 0], ["Pd", "4h", 0.0191, 0.7464, 0.5], ["Cu", "2d", 0, 0.5, 0.5]], "relaxed_in": "r²SCAN", "starting_structure": "a guess, made by putting other elements into another crystal's structure, and relaxing or resizing it with learned potentials"}, "ground_state": {"method": "r²SCAN", "program": "our DFT code", "energy_above_hull_meV_per_atom": 0, "magnetic_order": "none"}, "run_times": {"this_property": ["Our DFT code, r²SCAN single point with Bader charges (16 atoms, 324 k-points): 22 s on 16 vCPUs (AMD EPYC)."]}}